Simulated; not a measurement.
{"series": "The 180° wall on (10-10), the zigzag inversion boundary IDB*, in AlN with about 4% of its Al replaced, in arrangement 1", "what_changes": "the guests", "about": "These values are gathered from the members' own records, and the series may have further members that aren't given here. A pair of members is compared in the methods that have both. The methods disagree on it if two put it in opposite orders, each by more than any stated margin, and it's otherwise too close to tell if one is within that margin. Signs are counted likewise. A percentage is null where the mean size is within the margin. Agreement between methods doesn't show that they're right.", "quantities": [{"quantity": "the wall's energy, in mJ/m²", "methods_and_checks": ["Plane-wave PAW DFT at 0 K in the DFT code. The structures are r²SCAN+rVV10's, and the other methods are single points on those, scaled to their own lattices. No directly measured wall energy was found to check these against."], "members": [{"member": "B", "r²SCAN+rVV10": 245.0, "r²SCAN": 232.0, "PBEsol": 242.0, "LDA": 256.0, "HSE06": 236.0}, {"member": "La", "r²SCAN+rVV10": 224.0, "r²SCAN": 212.0, "PBEsol": 215.0, "LDA": 228.0, "HSE06": 212.0}, {"member": "Sc", "r²SCAN+rVV10": 234.0, "r²SCAN": 223.0, "PBEsol": 228.0, "LDA": 240.0, "HSE06": 225.0}], "agreement": {"margin": 10.0, "all methods": {"on_each_member's_sign": {"agree": 3, "disagree": 0}, "on_each_pair's_order": {"agree": 1, "disagree": 0, "too_close_to_tell": 2}}, "r²SCAN against r²SCAN+rVV10": {"on_each_member's_sign": {"agree": 3, "disagree": 0}, "on_each_pair's_order": {"agree": 1, "disagree": 0, "too_close_to_tell": 2}, "mean_difference": -12.0, "mean_absolute_difference_as_percent_of_the_mean_size": 5.1, "mean_absolute_difference_in_changes_between_members_as_percent_of_their_mean_size": 9.5}, "PBEsol against r²SCAN+rVV10": {"on_each_member's_sign": {"agree": 3, "disagree": 0}, "on_each_pair's_order": {"agree": 2, "disagree": 0, "too_close_to_tell": 1}, "mean_difference": -6.0, "mean_absolute_difference_as_percent_of_the_mean_size": 2.6, "mean_absolute_difference_in_changes_between_members_as_percent_of_their_mean_size": 28.6}, "LDA against r²SCAN+rVV10": {"on_each_member's_sign": {"agree": 3, "disagree": 0}, "on_each_pair's_order": {"agree": 2, "disagree": 0, "too_close_to_tell": 1}, "mean_difference": 7.0, "mean_absolute_difference_as_percent_of_the_mean_size": 3.0, "mean_absolute_difference_in_changes_between_members_as_percent_of_their_mean_size": 33.3}, "HSE06 against r²SCAN+rVV10": {"on_each_member's_sign": {"agree": 3, "disagree": 0}, "on_each_pair's_order": {"agree": 2, "disagree": 0, "too_close_to_tell": 1}, "mean_difference": -10.0, "mean_absolute_difference_as_percent_of_the_mean_size": 4.3, "mean_absolute_difference_in_changes_between_members_as_percent_of_their_mean_size": 14.3}}}, {"quantity": "the mean barrier to one step of the wall, in mJ/m²", "methods_and_checks": ["Plane-wave PAW DFT at 0 K in the DFT code. The structures are r²SCAN+rVV10's, and the other methods are single points on those, scaled to their own lattices. These barriers are for a periodic cell, and none has been checked against a measurement. In AlN eight defects' effects on one changed by 100% of their mean size, on average, in a cell of twice the area. The wall was held flat, so that all the rows of atoms in one plane reverse together. A wall that moves row by row meets lower barriers."], "members": [{"member": "B", "r²SCAN+rVV10": 532.0, "r²SCAN": 531.0, "PBEsol": 488.0, "LDA": 515.0, "HSE06": 526.0}, {"member": "La", "r²SCAN+rVV10": 524.0, "r²SCAN": 521.0, "PBEsol": 482.0, "LDA": 507.0, "HSE06": 518.0}, {"member": "Sc", "r²SCAN+rVV10": 524.0, "r²SCAN": 523.0, "PBEsol": 480.0, "LDA": 506.0, "HSE06": 518.0}], "agreement": {"margin": 10.0, "all methods": {"on_each_member's_sign": {"agree": 3, "disagree": 0}, "on_each_pair's_order": {"agree": 0, "disagree": 0, "too_close_to_tell": 3}}, "r²SCAN against r²SCAN+rVV10": {"on_each_member's_sign": {"agree": 3, "disagree": 0}, "on_each_pair's_order": {"agree": 0, "disagree": 0, "too_close_to_tell": 3}, "mean_difference": -1.67, "mean_absolute_difference_as_percent_of_the_mean_size": 0.3, "mean_absolute_difference_in_changes_between_members_as_percent_of_their_mean_size": null}, "PBEsol against r²SCAN+rVV10": {"on_each_member's_sign": {"agree": 3, "disagree": 0}, "on_each_pair's_order": {"agree": 0, "disagree": 0, "too_close_to_tell": 3}, "mean_difference": -43.3, "mean_absolute_difference_as_percent_of_the_mean_size": 8.2, "mean_absolute_difference_in_changes_between_members_as_percent_of_their_mean_size": null}, "LDA against r²SCAN+rVV10": {"on_each_member's_sign": {"agree": 3, "disagree": 0}, "on_each_pair's_order": {"agree": 0, "disagree": 0, "too_close_to_tell": 3}, "mean_difference": -17.3, "mean_absolute_difference_as_percent_of_the_mean_size": 3.3, "mean_absolute_difference_in_changes_between_members_as_percent_of_their_mean_size": null}, "HSE06 against r²SCAN+rVV10": {"on_each_member's_sign": {"agree": 3, "disagree": 0}, "on_each_pair's_order": {"agree": 0, "disagree": 0, "too_close_to_tell": 3}, "mean_difference": -6.0, "mean_absolute_difference_as_percent_of_the_mean_size": 1.1, "mean_absolute_difference_in_changes_between_members_as_percent_of_their_mean_size": null}}}]}